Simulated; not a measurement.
{"formula": "Ba2PdH6", "space_group": "Cmce", "property": "Bader charges", "method": {"name": "r²SCAN, with Bader's analysis of the density", "program": "our DFT code", "known_error": "In our tests on over 100 crystals, our DFT code's and VASP's mean charges of an element differed by 0.01 e in the median, and by about 0.3 e at most, in perchlorates, where our DFT code's match a calculation with all the electrons."}, "notes": ["Sites are numbered by element in the order of the structure's list, and are given only where an element's atoms differ by 0.05 e or more.", "A Bader charge is not an oxidation state: in a salt it's usually smaller, and in an alloy it also counts how the atoms share the space.", "Our own script averages the atoms' charges, and gives any maximum of the density on a bond between two like atoms of a non-metal or metalloid to those atoms.", "The remaining notes are on the crystal's structure and ground state.", "The gap in r²SCAN is typically 20 to 30% too narrow, by our tests."], "structure": {"cell": {"a": 14.698, "b": 5.941, "c": 5.941}, "sites": [["Ba", "8d", 0.3573, 0, 0], ["Pd", "4a", 0, 0, 0], ["H", "8d", 0.1127, 0, 0], ["H", "8e", 0.25, 0.2497, 0.25], ["H", "8f", 0, 0.199, 0.801]], "relaxed_in": "r²SCAN", "starting_structure": "a guess, made by putting other elements into another crystal's structure, and relaxing or resizing it with learned potentials"}, "values": {"mean_charges_e": {"Ba": 1.47, "Pd": -0.09, "H": -0.47}, "charges_of_unlike_sites_e": {"H1": -0.37, "H2": -0.7, "H3": -0.35}, "mean_basin_volumes_Å3": {"Ba": 26.2, "Pd": 20.7, "H": 9.4}}, "ground_state": {"method": "r²SCAN", "program": "our DFT code", "energy_above_hull_meV_per_atom": 0, "magnetic_order": "none"}, "run_times": {"this_property": ["Our DFT code, r²SCAN single point with Bader charges (18 atoms, 160 k-points): 34 s on 4 vCPUs (Intel Xeon)."]}}